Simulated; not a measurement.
{"series": "Reactions of NbH3F2 in the gas: exchange at Nb–F", "what_changes": "the other molecule", "about": "These values are gathered from the members' own records, and the series may have further members that aren't given here. A pair of members is compared in the methods that have both. The methods disagree on it if two put it in opposite orders, each by more than any stated margin, and it's otherwise too close to tell if one is within that margin. Signs are counted likewise. A percentage is null where the mean size is within the margin. Agreement between methods doesn't show that they're right.", "quantities": [{"quantity": "the reaction's enthalpy at 298 K, in kJ/mol", "methods_and_checks": ["Single points in def2-TZVPD in PySCF, on ωB97X-D3(BJ) structures (or in a few cases ωB97X-V's) that the learned potential OrbMol-v2 proposed, with harmonic thermal terms. Each is one reaction of free molecules in the gas, which was listed by rule, and the pair may react faster in another way. Against measurements on small molecules, ωB97M-V missed three of our five marks. Its reaction enthalpies are off by 7 kJ/mol on average (8%) in 27 cases with no transition metal, which passed, and by 20 (24%) in 14 with one, which missed. Its 16 rates of abstraction are off threefold on average, which passed. Its 12 other rates are off twentyfold, and their changes between like cases by 106%, which missed. The worst are its only two of transition metals: Ti(NMe2)4 with NH3 is ten million times too slow, for no known reason, and Fe(CO)4 with H2, which changes spin, 20,000 times too fast. Its 20 activation energies are off by 7 kJ/mol (42%), which missed. In that order CCSD(T), which lacks that Ti case, is off by 6%, 16%, elevenfold, eightfold and 21%. Four more cases have no calculated rate. Nearly all the rates are of silanes and germanes, and none is of Mo, W, Ru, Rh or Ir, nor of an exchange between centres, a silylation, an addition to an oxo or a transfer of O."], "members": [{"member": "NbH3F2 + AlH3 → NbH4F + AlH2F", "note": "Its own record has doubts.", "ωB97M-V": 41.1, "PW6B95-D3(BJ)": 42.3, "PBE0-D3(BJ)": 45.7, "r²SCAN-D4": 49.0}, {"member": "NbH3F2 + BH3 → NbH4F + BH2F", "note": "Its own record has doubts.", "ωB97M-V": 79.3, "PW6B95-D3(BJ)": 76.8, "PBE0-D3(BJ)": 79.4, "r²SCAN-D4": 87.9}, {"member": "NbH3F2 + H2 → NbH4F + HF", "ωB97M-V": 217.8, "PW6B95-D3(BJ)": 220.2, "PBE0-D3(BJ)": 214.8, "r²SCAN-D4": 233.9}, {"member": "NbH3F2 + SiH4 → NbH4F + SiH3F", "ωB97M-V": 105.1, "PW6B95-D3(BJ)": 107.3, "PBE0-D3(BJ)": 111.0, "r²SCAN-D4": 116.1}], "agreement": {"margin": 4.0, "all methods": {"on_each_member's_sign": {"agree": 4, "disagree": 0}, "on_each_pair's_order": {"agree": 6, "disagree": 0}}, "PW6B95-D3(BJ) against ωB97M-V": {"on_each_member's_sign": {"agree": 4, "disagree": 0}, "on_each_pair's_order": {"agree": 6, "disagree": 0}, "mean_difference": 0.825, "mean_absolute_difference_as_percent_of_the_mean_size": 1.9, "mean_absolute_difference_in_changes_between_members_as_percent_of_their_mean_size": 2.8}, "PBE0-D3(BJ) against ωB97M-V": {"on_each_member's_sign": {"agree": 4, "disagree": 0}, "on_each_pair's_order": {"agree": 6, "disagree": 0}, "mean_difference": 1.9, "mean_absolute_difference_as_percent_of_the_mean_size": 3.1, "mean_absolute_difference_in_changes_between_members_as_percent_of_their_mean_size": 5.6}, "r²SCAN-D4 against ωB97M-V": {"on_each_member's_sign": {"agree": 4, "disagree": 0}, "on_each_pair's_order": {"agree": 6, "disagree": 0}, "mean_difference": 10.9, "mean_absolute_difference_as_percent_of_the_mean_size": 9.8, "mean_absolute_difference_in_changes_between_members_as_percent_of_their_mean_size": 4.9}}}]}